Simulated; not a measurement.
{"reaction": "RuH2(PF3)3 + SiH2Cl2 → RuH3(SiHCl2)(PF3)3", "what": "Oxidative addition in the gas: the metal inserts into the Si–H bond of SiH2Cl2.", "about": "One reaction of two uncharged molecules in the gas. The first is a precursor for atomic layer or chemical vapour deposition, a fragment of one or the product of its earlier exchanges, and the other a co-reactant, etchant, by-product or radical that it may meet. Such reactions run where doses overlap, and are only analogues of those on a surface. The reaction was listed by rule, so the same pair may react faster in another way, and its molecules may never have been made. Each is taken as a monomer, though some, such as BH3 and many of Al's, dimerise. Formulas show which atoms are joined, and no multiple bonds.", "method": {"program": "PySCF 2.15.1, in Gaussian basis sets with density fitting. Elements beyond Kr have scalar-relativistic core potentials, and lighter ones no relativity.", "search": "The learned potential OrbMol-v2 searched each molecule's shapes, conformers and spins. It sought the path from random guesses with the bonds half made, and by drawing the free molecules together, and followed each saddle down on both sides. Isomers of one complex are taken to interconvert freely.", "structures": "The lowest few forms of each molecule and the lowest path's saddles were relaxed in ωB97X-D3(BJ), in def2-TZVP with def2-SVP on C and H. So were that path's intermediates, and the reactants' complex and the deepest one where the potential binds them by over 34 kJ/mol, in one whole spin. That functional also gave the harmonic vibrations (by finite differences), the dipoles, the Mayer bond orders and the Hirshfeld charges, whose free atoms are spherical, spin-restricted Hartree–Fock ones. A structure that is marked as repeated is ωB97X-V's instead, as are its vibrations.", "energies": "Single points on those structures in def2-TZVPD, with no counterpoise correction. ωB97M-V is the main method, and each molecule has the spin that is lowest in it. Open shells are unrestricted, and so is a singlet saddle, pair's complex or molecule with a partly filled d shell, where ωB97X-D3(BJ) finds that lower. Those states were tested for stability only in that functional, from which the others start. The d⁰ molecules of Cr, Ru and Os were tested too, unless a doubt says otherwise, but are taken as open shells only where all four functionals prefer that by 8 kJ/mol or more, since exact exchange favours it. Other singlet molecules are restricted and untested. r²SCAN has no exact exchange, and usually puts barriers too low. Spin–orbit coupling is left out, but for the levels of free O, OH and halogen atoms, which are from separate first-order PBE0 runs in our DFT code.", "thermal_terms": "Ideal gases at 1 bar, of rigid rotors with unscaled harmonic vibrations, each in one conformer. The entropy of modes under about 100 cm⁻¹ is damped by Grimme's formula. All the methods share these terms.", "rates": "Transition-state theory from the free reactants over each saddle, with Eckart's tunnelling. That is in series with their meeting, as hard spheres 5 Å across, and with the products' parting, by detailed balance with such a meeting (or for a single product, with its falling apart at kT/h). They're forward rates, in the limit of high pressure, with any complex in a steady state. An error of 10 kJ/mol changes one eightfold at 300 °C. The shared entropies' error can be tenfold too, and isn't in the spread."}, "known_errors": ["Against measurements on small molecules, ωB97M-V missed three of our five marks. Its reaction enthalpies are off by 7 kJ/mol on average (8%) in 27 cases with no transition metal, which passed, and by 20 (24%) in 14 with one, which missed. Its 16 rates of abstraction are off threefold on average, which passed. Its 12 other rates are off twentyfold, and their changes between like cases by 106%, which missed. The worst are its only two of transition metals: Ti(NMe2)4 with NH3 is ten million times too slow, for no known reason, and Fe(CO)4 with H2, which changes spin, 20,000 times too fast. Its 20 activation energies are off by 7 kJ/mol (42%), which missed. In that order CCSD(T), which lacks that Ti case, is off by 6%, 16%, elevenfold, eightfold and 21%. Four more cases have no calculated rate. Nearly all the rates are of silanes and germanes, and none is of Mo, W, Ru, Rh or Ir, nor of an exchange between centres, a silylation, an addition to an oxo or a transfer of O.", "In 47 random cases with a rate, most of them small, a separate search from other random starts gave one over ten times higher in 1 (2%), by 300,000 times, and over ten times lower in 2.", "DFT refines only the potential's lowest saddle for a stage, unless that fails. "], "molecules": {"RuH2(PF3)3": {"spin": "singlet", "charges_e": ["Ru +0.06"], "dipole_D": 1.02, "symmetry_number": 1}, "SiH2Cl2": {"spin": "singlet", "reacting_bonds": ["Si–H 1.47 Å, order 0.94"], "charges_e": ["Si +0.35"], "dipole_D": 1.23, "symmetry_number": 2}, "RuH3(SiHCl2)(PF3)3": {"search": "This form is from a further search, which made its ligands change places. It's 19 kJ/mol under the first search's in ωB97M-V, from which the path was sought.", "spin": "singlet", "reacting_bonds": ["Ru–Si 2.36 Å, order 0.71", "Ru–H 1.64 Å, order 0.65"], "charges_e": ["Ru +0.01"], "dipole_D": 3.26, "symmetry_number": 1}}, "the_parted_bond_in_the_product": "Si–H 2.03 Å, order 0.23", "reaction_enthalpy_at_298_K_kJ_mol": {"ωB97M-V": -137.3, "PW6B95-D3(BJ)": -128.2, "PBE0-D3(BJ)": -142.4, "r²SCAN-D4": -135.7, "range": "14.2 kJ/mol, 10% of their mean size", "signs": "agree"}, "of_which_zero_point_kJ_mol": 5.2, "reaction_entropy_at_298_K_J_mol_K": -189.9, "ωB97M-V_reaction_free_energy_at_1_bar_kJ_mol": {"100 °C": -65.5, "200 °C": -45.2, "300 °C": -24.9, "400 °C": -4.7}, "paths": [{"whole_spin": "singlet", "tries": 64, "path": "The lowest found. A lower one may exist.", "stages": [{"repeated": "So it was repeated in ωB97X-V, which gave any structure and vibrations here.", "no_barrier": "On the potential the free reactants can fall together into an intermediate with both the old and the new bonds with no barrier. ωB97X-V single points at 23 places on that approach, from +3 to -115 kJ/mol over those molecules in their lowest spins (with the zero of the first run), show none over 4 kJ/mol, though one between two of them wouldn't show, and that functional and basis tend to bind more than ωB97M-V does."}, {"no_saddle_in_DFT": "The potential has one between an intermediate with both the old and the new bonds and the product. DFT converged no saddle from it.", "electronic_energy_of_the_potentials_saddle_over_the_free_reactants_kJ_mol": {"ωB97M-V": -118.1, "PW6B95-D3(BJ)": -105.2, "PBE0-D3(BJ)": -120.4, "r²SCAN-D4": -119.7, "range": "15.2 kJ/mol, 13% of their mean size", "signs": "agree"}}], "lowest_complexes_found": [{"what": "an intermediate with both the old and the new bonds", "enthalpy_over_the_free_reactants_at_298_K_kJ_mol": {"ωB97M-V": -136.6, "PW6B95-D3(BJ)": -127.7, "PBE0-D3(BJ)": -141.9, "r²SCAN-D4": -135.4, "range": "14.2 kJ/mol, 10% of their mean size", "signs": "agree"}, "entropy_at_298_K_J_mol_K": -184.1, "parting": ["Si–H 1.89 Å, order 0.30"], "forming": ["Ru–Si 2.36 Å, order 0.70", "Ru–H 1.64 Å, order 0.60"], "other_bonds_between_the_two": ["H–Si 2.02 Å, order 0.23", "H–Si 2.05 Å, order 0.21"], "charge_on_the_first_reactants_atoms_e": 0.18}, {"what": "the reactants' complex", "enthalpy_over_the_free_reactants_at_298_K_kJ_mol": {"ωB97M-V": -76.3, "PW6B95-D3(BJ)": -70.6, "PBE0-D3(BJ)": -71.7, "r²SCAN-D4": -70.5, "range": "5.8 kJ/mol, 8% of their mean size", "signs": "agree"}, "entropy_at_298_K_J_mol_K": -180.0, "parting": ["Si–H 1.47 Å, order 0.95"], "forming": ["Ru–Si 3.35 Å, order 0.07", "Ru–H 3.50 Å, order 0.00"], "other_bonds_between_the_two": ["Ru–Cl 2.53 Å, order 0.42"], "charge_on_the_first_reactants_atoms_e": -0.1}]}], "rates": {"no_saddle": "The methods enter only by the reaction's free energy, so their agreement says nothing of the rate's error.", "°C": [100, 200, 300, 400], "log10_rate_constant_cm3_per_molecule_and_s": {"hard spheres": [-9.6, -9.6, -9.5, -9.5]}, "ωB97M-V_log10_chance_per_collision": [0.0, 0.0, 0.0, 0.0], "ωB97M-V_limited_at_300_°C_by": "the reactants' meeting, so this is only a ceiling, and the need to line up can make the real rate far lower"}, "doubts": ["A single product has to lose its energy in collisions, so at a reactor's low pressure the rate can be far lower, or the product may fall apart in another way.", "Some of these results are doubtful; see the notes after them."], "notes_on_the_results": {"doubts": ["A stage of the singlet path has no saddle in DFT, and its rate takes that stage to be no bottleneck."]}, "run_times": ["search over shapes, conformers and spins, with the learned potential OrbMol-v2, 3 runs (5 to 20 atoms): 13 to 84 s each on 4 vCPUs (Intel Xeon).", "ωB97X-D3(BJ) relaxations and vibrations, and single points in four functionals, in PySCF, 4 runs (15 to 20 atoms): 2,512 to 19,319 s each on 32 vCPUs (AMD EPYC, Intel Xeon).", "ωB97X-D3(BJ) relaxations and vibrations, and single points in four functionals, in PySCF (5 atoms): 66 s on 4 vCPUs (AMD EPYC).", "search for a reaction's path, with the learned potential OrbMol-v2 (20 atoms): 564 s on 16 vCPUs (AMD EPYC).", "ωB97X-D3(BJ) single points along a path, and a saddle search from its top, in PySCF (20 atoms): 26,899 s on 32 vCPUs (AMD EPYC).", "ωB97X-V single points along a path, in PySCF (20 atoms): 7,871 s on 32 vCPUs (AMD EPYC).", "ωB97X-D3(BJ) saddle search and vibrations, and single points in four functionals, in PySCF (20 atoms): 16,852 s on 32 vCPUs (AMD EPYC).", "ωB97X-D3(BJ) relaxation of a complex, its vibrations, and single points in four functionals, in PySCF, 2 runs (20 atoms): 6,401 to 8,127 s each on 32 vCPUs (AMD EPYC).", "search for forms with the ligands in other places, with the learned potential OrbMol-v2 (20 atoms): 52 s on 4 vCPUs (Intel Xeon)."]}